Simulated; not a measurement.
{"solid": "B13C2", "about": "A crystal that was tested as a rival to conductors in their atomic layer deposition. It may be unstable, or no solid at these temperatures. It was relaxed from a database's structure, with no shaking. No other forms were searched, so this needn't be the lowest or the usual one.", "method": "Plane-wave PAW DFT, with no Hubbard U or spin–orbit coupling. rev-vdW-DF2 made the structures, and the other functionals are single points on those. Each energy had a search for lower electronic states, and is extrapolated to no smearing. optB88-vdW is close kin to rev-vdW-DF2, so their agreement shows little, and RPBE has no dispersion, which leaves layered and molecular crystals strained or unbound. Every functional's thermal terms come from rev-vdW-DF2's harmonic phonons (by phonopy), at a fixed volume, with no electronic, magnetic or configurational entropy. Melting, sublimation and other changes of phase are ignored.", "lab_check": "This sort of solid hasn't been checked against measurements here.", "formation_in_eV_an_atom": {"from": "α-boron and graphite", "static_energy": {"rev-vdW-DF2": -0.084, "r²SCAN+rVV10": -0.092, "optB88-vdW": -0.097, "RPBE": -0.073}, "agreement_on_that": "The methods agree on the sign, and range over 0.02 eV an atom, or 28% of their mean.", "enthalpy_at_298_K": {"rev-vdW-DF2": -0.091, "r²SCAN+rVV10": -0.099, "optB88-vdW": -0.104, "RPBE": -0.081}, "free_energy_at_200_°C": {"rev-vdW-DF2": -0.095, "r²SCAN+rVV10": -0.103, "optB88-vdW": -0.108, "RPBE": -0.084}, "free_energy_at_300_°C": {"rev-vdW-DF2": -0.096, "r²SCAN+rVV10": -0.104, "optB88-vdW": -0.109, "RPBE": -0.085}, "free_energy_at_400_°C": {"rev-vdW-DF2": -0.097, "r²SCAN+rVV10": -0.105, "optB88-vdW": -0.11, "RPBE": -0.086}}, "in_rev-vdW-DF2": {"space_group": "R-3m (166)", "volume_in_Å³_an_atom": 7.43, "shortest_distances_in_Å": {"B–B": 1.757, "B–C": 1.442, "C–C": 2.885}, "structure": {"cell": {"a_Å": 5.186, "b_Å": 5.186, "c_Å": 5.186, "alpha": 65.996, "beta": 65.996, "gamma": 65.996}, "fractional_positions": "B 0.5000 0.5000 0.5000; B 0.8037 0.3185 0.8037; B 0.8037 0.8037 0.3185; B 0.3185 0.8037 0.8037; B 0.6815 0.1963 0.1963; B 0.1963 0.6815 0.1963; B 0.1963 0.1963 0.6815; B 0.0079 0.3245 0.0079; B 0.0079 0.0079 0.3245; B 0.3245 0.0079 0.0079; B 0.6755 0.9921 0.9921; B 0.9921 0.6755 0.9921; B 0.9921 0.9921 0.6755; C 0.6193 0.6193 0.6193; C 0.3807 0.3807 0.3807"}, "phonons": {"atoms_in_the_supercell": 90, "highest_in_cm⁻¹_with_no_LO–TO_splitting": 1536, "zero_point_energy_in_eV_an_atom": 0.127, "entropy_at_298_K_in_J/K_a_mole_of_formula_units": 93.3}}, "run_times": ["rev-vdW-DF2 relaxation of a crystal (15 atoms): 9 s on 16 vCPUs (AMD EPYC).", "rev-vdW-DF2 single point, with a search for lower electronic states (15 atoms): 9 s on 16 vCPUs (AMD EPYC).", "r²SCAN+rVV10 single point, with a search for lower electronic states (15 atoms): 9 s on 16 vCPUs (AMD EPYC).", "optB88-vdW single point, with a search for lower electronic states (15 atoms): 9 s on 16 vCPUs (AMD EPYC).", "RPBE single point, with a search for lower electronic states (15 atoms): 7 s on 16 vCPUs (AMD EPYC).", "rev-vdW-DF2 forces for phonopy's finite displacements, in the DFT code (90 atoms): 148 s on 16 vCPUs (AMD EPYC)."]}